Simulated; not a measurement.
{"subject": "a clean grain boundary", "material": "TiSi2 (C54)", "boundary": "(313) twin boundary", "method": "Plane-wave PAW DFT in our DFT code, at 0 K, without vibrations or spin–orbit coupling. The cell is a periodic bicrystal of 114 atoms, with two equivalent boundaries about 13 Å apart. r²SCAN relaxed its atoms (to 0.01 eV/Å, from a shaken start in place of the program's test for saddles) and its third vector, with the other two held at r²SCAN's bulk lattice. The boundary's energy is the bicrystal's excess over the perfect crystal, on the same k-points in the plane. The work of separation is the energy to part one boundary into two faces in the same repeat, so it has no plastic work and no larger reconstruction. The faces are as the cut leaves them, and may keep part of the boundary. r²SCAN relaxed the faces on a coarser mesh, and their energy is on the bicrystal's. The values in PBEsol and RPBE are single points on r²SCAN's structures, scaled evenly to each method's own bulk volume. The bicrystal's mesh has 54 k-points, a Gaussian smearing of 0.15 eV is extrapolated to none, and the smooth cutoff's middle is 450 eV in r²SCAN, 450 eV in PBEsol and 450 eV in RPBE. The search for lower electronic states was on for these energies.", "search": "Potentials only proposed the structures. 2,737 trials, many with annealing, varied the grains' slide and the boundary's number of atoms, in repeats of up to 2 coincidence cells, at the crystal's own composition. Most ran on the learned potential NEP89, and the learned potential PET-MAD ranked the best. The first two searches, which were independent, did not end on the same energy. r²SCAN relaxed 4 candidates, and this is the lowest that ended soundly, or the simplest within 0.003 J/m² plus 0.7% of it. The cut is the weakest that the potential found among 102 flat and wavy ones, with the two weakest compared in r²SCAN.", "lab_check": "Our energies of conducting compounds' boundaries have no lab check, as we found no usable measurement.", "our_tests": "These are of samples from all our crystals. Of 62 boundaries searched again, about three times as long and from other seeds, 4 fell by 3 to 5% in energy and no other by over 1%. In 30, grains 1.7 times as thick changed the energy by 1.3% on average (at most 6.5%), and the excess volume by 0.03 Å (10% of its mean). Relaxing 13 again, with no symmetry and the program's own tolerances and test for saddles, left 12 within 0.5%, while one grain of the other transformed. On six, VASP's r²SCAN was within 3% of our DFT code's in the work of separation, and in the energy within 4%, or 0.003 J/m² for a twin of 0.02.", "doubts": ["Its work of separation is an upper bound, as a larger repeat or a further search may find a weaker cut."], "geometry": {"relation": "The upper grain is the lower one turned by 180° about the boundary's normal.", "disorientation_deg": 61, "lower_grain's_directions": {"x": "[10-1]"}, "r²SCAN_lattice_constants_A": [4.779, 8.228, 8.521], "space_group": "Fddd", "in_series": ["twins by 180° about the boundary's normal"]}, "boundary_energy_J_m2": {"r²SCAN": 1.348, "PBEsol": 1.441, "RPBE": 1.258}, "work_of_separation_J_m2": {"r²SCAN": 2.45, "PBEsol": 2.87, "RPBE": 2.07}, "agreement": "The methods agree on the sign of the boundary's energy, and span 14% of r²SCAN's value. The methods agree on the sign of the work of separation, and span 33% of r²SCAN's value.", "r²SCAN_form": {"about": "A bond joins unlike atoms within 3.47 Å, so any between like atoms go uncounted. An atom is disturbed if its nearest shells, of twelve or more atoms, lie, as a root mean square, over a tenth of the shortest bond from their places in either grain. A hole's radius is the distance from its middle to the nearest nucleus. Counts are for one boundary.", "excess_volume_A3_per_A2": 0.15, "repeat_in_coincidence_cells": 1, "repeat's_area_A2": 61.1, "the_boundary's_plane_is": "no mirror or glide plane", "disturbed_atoms_per_nm2": 36.0, "net_bonds_missing_per_nm2": 11.4, "bonds_cut_in_separation_per_nm2": 24.5, "shortest_distances_A": {"bicrystal": {"Si–Si": 2.32, "Si–Ti": 2.4, "Ti–Ti": 3.01}, "bulk": {"Si–Si": 2.52, "Si–Ti": 2.55, "Ti–Ti": 3.19}}, "roomiest_hole's_radius_A": {"bicrystal": 2.3, "bulk": 1.74}}, "r²SCAN_sites": {"about": "The 12 most disturbed of the boundary's unlike sites, and then the bulk's.", "columns": ["element", "height_over_the_boundary_A", "in_each_repeat", "bonds", "shortest_bond_A", "mean_bond_A", "voronoi_volume_A3", "bader_charge_e"], "rows": [["Si", -0.35, 1, 3, 2.45, 2.53, 12.8, -0.44], ["Si", 0.88, 1, 5, 2.4, 2.52, 13.0, -1.02], ["Si", -1.66, 1, 5, 2.44, 2.52, 13.8, -0.99], ["Ti", 0.85, 1, 9, 2.5, 2.68, 15.2, 1.25], ["Si", 1.14, 1, 5, 2.5, 2.62, 14.1, -0.86], ["Si", 1.52, 1, 4, 2.47, 2.63, 14.1, -0.5], ["Ti", 0.72, 1, 7, 2.44, 2.57, 15.2, 1.19], ["Si", 1.44, 1, 4, 2.47, 2.63, 14.4, -0.45], ["Ti", -1.45, 1, 8, 2.4, 2.62, 14.6, 1.19], ["Ti", -1.56, 1, 9, 2.49, 2.68, 15.2, 1.25], ["Si", -1.85, 1, 5, 2.49, 2.64, 14.5, -0.85], ["Ti", -0.22, 1, 10, 2.45, 2.61, 13.2, 1.17], ["Ti", "bulk", null, 10, 2.55, 2.67, 14.0, 1.25], ["Si", "bulk", null, 5, 2.55, 2.67, 13.9, -0.62]]}, "r²SCAN_other_forms": [{"repeat_in_coincidence_cells": 1, "boundary_energy_J_m2": 1.352, "excess_volume_A3_per_A2": 0.28}, {"repeat_in_coincidence_cells": 1, "boundary_energy_J_m2": 1.379, "excess_volume_A3_per_A2": 0.17}], "r²SCAN_structure": {"about": "The relaxed bicrystal, in Cartesian Å. One boundary lies at z = 13.17, and the other at about 0.", "cell": [[4.885, 0.0, 0.0], [-1.169, 12.517, 0.0], [0.0, 0.0, 26.338]], "atoms": ["Ti 0.74 10.31 0.72", "Ti 3.28 12.34 0.85", "Si 3.20 9.71 0.88", "Si 2.03 0.36 1.14", "Si 4.44 2.58 1.44", "Si 2.15 3.17 1.52", "Ti 1.97 6.08 1.80", "Si -0.47 5.37 1.83", "Ti -0.49 7.97 2.25", "Si 1.91 8.66 2.54", "Si -0.43 10.73 2.87", "Si 2.02 11.31 2.90", "Si 0.69 0.84 3.20", "Ti 3.14 1.56 3.27", "Ti 0.70 3.61 3.57", "Si 3.14 4.33 3.71", "Si 0.71 6.35 4.09", "Si 3.16 6.95 4.23", "Si 0.67 8.97 4.64", "Ti 3.12 9.67 4.73", "Ti 0.69 11.71 5.04", "Si 3.14 12.42 5.16", "Si 1.88 1.96 5.45", "Si 4.33 2.55 5.54", "Si 1.86 4.57 5.89", "Ti 4.30 5.29 6.04", "Ti 1.84 7.29 6.41", "Si -0.60 8.01 6.55", "Si 1.85 10.04 6.88", "Si -0.60 10.65 6.96", "Si 3.03 0.17 7.26", "Ti 0.59 0.88 7.38", "Ti 3.05 2.92 7.70", "Si 0.61 3.62 7.83", "Si 2.98 5.66 8.23", "Si 0.55 6.26 8.38", "Si 3.01 8.27 8.70", "Ti 0.57 8.98 8.81", "Ti 3.03 11.03 9.14", "Si 0.60 11.74 9.19", "Si 4.16 1.24 9.55", "Si 1.72 1.85 9.56", "Si 4.24 3.99 9.93", "Ti 1.75 4.64 10.27", "Ti 4.19 6.59 10.65", "Si 1.75 7.38 10.69", "Si -0.79 9.34 10.91", "Si 1.59 10.01 11.01", "Si -0.63 12.11 11.32", "Si 2.98 2.78 11.51", "Ti 2.94 0.18 11.61", "Ti 0.54 2.24 11.72", "Si 0.49 4.95 12.70", "Si 2.94 5.61 12.78", "Si 2.92 10.75 12.82", "Si 0.52 7.67 12.90", "Ti 2.97 8.30 12.95", "Ti 2.97 2.21 13.88", "Ti 0.44 0.17 14.01", "Si 0.52 2.80 14.05", "Si 1.69 12.15 14.31", "Si -0.73 9.94 14.61", "Si 1.57 9.35 14.69", "Ti 1.74 6.43 14.97", "Si 4.19 7.14 15.00", "Ti 4.20 4.54 15.42", "Si 1.80 3.86 15.71", "Si 4.14 1.79 16.03", "Si 1.69 1.21 16.07", "Si 3.03 11.68 16.37", "Ti 0.58 10.96 16.44", "Ti 3.02 8.91 16.74", "Si 0.57 8.18 16.88", "Si 3.00 6.17 17.26", "Si 0.56 5.57 17.40", "Si 3.05 3.55 17.81", "Ti 0.60 2.84 17.90", "Ti 3.02 0.80 18.21", "Si 0.58 0.10 18.33", "Si 1.84 10.56 18.62", "Si -0.61 9.97 18.71", "Si 1.86 7.95 19.06", "Ti -0.58 7.22 19.21", "Ti 1.87 5.23 19.58", "Si 4.32 4.50 19.72", "Si 1.87 2.48 20.05", "Si 4.31 1.87 20.13", "Si 0.68 12.34 20.43", "Ti 3.13 11.63 20.55", "Ti 0.67 9.60 20.87", "Si 3.11 8.89 21.00", "Si 0.73 6.86 21.40", "Si 3.17 6.26 21.55", "Si 0.70 4.25 21.87", "Ti 3.14 3.53 21.98", "Ti 0.68 1.49 22.31", "Si 3.12 0.78 22.35", "Si -0.44 11.28 22.72", "Si 2.00 10.67 22.72", "Si -0.52 8.53 23.10", "Ti 1.96 7.88 23.44", "Ti -0.47 5.92 23.82", "Si 1.96 5.14 23.86", "Si 4.50 3.17 24.08", "Si 2.13 2.50 24.18", "Si 4.35 0.41 24.49", "Si 0.74 9.74 24.68", "Ti 0.78 12.33 24.78", "Ti 3.18 10.28 24.89", "Si 3.23 7.56 25.87", "Si 0.77 6.91 25.95", "Si 0.80 1.76 25.99", "Si 3.20 4.85 26.07", "Ti 0.74 4.21 26.12"]}, "run_times": ["search for the boundary's low forms, on the learned potential NEP89 (in LAMMPS) and the learned potential PET-MAD, 4 runs: 1,294 to 1,769 s each on 16 vCPUs (AMD EPYC).", "r²SCAN relaxation of the bulk, in our DFT code (6 atoms): 95 s on 16 vCPUs (AMD EPYC).", "r²SCAN relaxation of one form of the boundary, with single points of it and of the perfect crystal, in our DFT code, 3 runs (102 to 114 atoms): 330 to 424 s each on 16 vCPUs (AMD EPYC).", "r²SCAN relaxation of one form of the boundary, with single points of it and of the perfect crystal, in our DFT code (222 atoms): 535 s on 32 vCPUs (AMD EPYC).", "r²SCAN single points of the bicrystal and the perfect crystal, in our DFT code, 3 runs (102 to 114 atoms): 434 to 1,191 s each on 32 vCPUs (AMD EPYC).", "search for the weakest cut, on the learned potential PET-MAD (114 atoms): 245 s on 16 vCPUs (AMD EPYC).", "r²SCAN relaxation and single point of the cleaved cell, in our DFT code, 2 runs (114 atoms): 720 to 1,162 s each on 32 vCPUs (AMD EPYC, Intel Xeon).", "PBEsol relaxation of the bulk, in our DFT code (6 atoms): 78 s on 16 vCPUs (AMD EPYC).", "PBEsol single points of the bicrystal and the perfect crystal, in our DFT code (114 atoms): 418 s on 16 vCPUs (AMD EPYC).", "PBEsol single point of the cleaved cell, in our DFT code (114 atoms): 286 s on 32 vCPUs (AMD EPYC).", "RPBE relaxation of the bulk, in our DFT code (6 atoms): 65 s on 16 vCPUs (AMD EPYC).", "RPBE single points of the bicrystal and the perfect crystal, in our DFT code (114 atoms): 454 s on 16 vCPUs (AMD EPYC).", "RPBE single point of the cleaved cell, in our DFT code (114 atoms): 267 s on 32 vCPUs (AMD EPYC)."]}